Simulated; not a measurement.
{"series": "Single impacts of O on a free monolayer of h-BN, along the normal, aimed at point 1 of an evenly scattered sequence", "what_changes": "the impact's energy", "about": "These values are gathered from the members' own records, and the series may have further members that aren't given here. A pair of members is compared in the methods that have both. The methods disagree on it if two put it in opposite orders, each by more than any stated margin, and it's otherwise too close to tell if one is within that margin. Signs are counted likewise. A percentage is null where the mean size is within the margin. Agreement between methods doesn't show that they're right.", "quantities": [{"quantity": "the share of its energy that the projectile takes away, in %", "methods_and_checks": ["Each value is from one trajectory of a neutral atom into a slab at rest, by Born–Oppenheimer dynamics in VASP in the functional that is named. It hasn't been checked against measurements. The periodic cells are small, which can change what leaves and the damage. Such cells were tested against much larger ones with Ar, on a learned potential. Where either cell lost an atom off its top, both lost as many in about 70%. The counts of broken bonds differed by 28% of their mean. Bonds are judged by distance."], "members": [{"member": "5 eV", "note": "In r²SCAN: The O stays, and once relaxed lies 1.3 Å above the host's top, bonded to 1 B and 1 N (1.47 to 1.51 Å). Nothing leaves within 239 fs. Once relaxed, the slab's remaining atoms are within 0.4 Å of their places, and no bond between them is broken or new. Its own record lists a doubt.", "r²SCAN": 0.0}, {"member": "25 eV", "note": "In r²SCAN: The O stays, and once relaxed lies 0.2 Å beneath the host's top, bonded to 3 B (1.43 to 1.74 Å). Nothing leaves within 307 fs. Once relaxed, atoms of the slab that have moved by over 1 Å: 1 N (it began level with the host's top). The furthest move is 2.42 Å. Bonds between its remaining atoms that are broken: 2 B–N. New ones: none. Its own record lists a doubt.", "r²SCAN": 0.0}]}, {"quantity": "the projectile's greatest depth beneath the host's highest atom, in Å", "methods_and_checks": ["Each value is from one trajectory of a neutral atom into a slab at rest, by Born–Oppenheimer dynamics in VASP in the functional that is named. It hasn't been checked against measurements."], "members": [{"member": "5 eV", "note": "Its own record lists a doubt.", "r²SCAN": -0.54}, {"member": "25 eV", "note": "Its own record lists a doubt.", "r²SCAN": 1.64}]}, {"quantity": "the greatest kinetic energy of any of the slab's atoms, in eV", "methods_and_checks": ["Each value is from one trajectory of a neutral atom into a slab at rest, by Born–Oppenheimer dynamics in VASP in the functional that is named. It hasn't been checked against measurements."], "members": [{"member": "5 eV", "note": "Its own record lists a doubt.", "r²SCAN": 2.48}, {"member": "25 eV", "note": "Its own record lists a doubt.", "r²SCAN": 11.34}]}, {"quantity": "the potential energy at the step with the greatest force on the projectile, in eV", "methods_and_checks": ["Single points in VASP on structures from one r²SCAN trajectory for each member, counted from the slab at rest and the projectile far away. All the methods share those structures, and what an impact leaves is partly chance, so their agreement doesn't make a jump between members a trend. No such energy has been checked against a measurement."], "members": [{"member": "5 eV", "note": "Its own record lists a doubt.", "r²SCAN": 1.89, "r²SCAN+rVV10": 1.81, "PBEsol": 1.06, "RPBE": 2.3}, {"member": "25 eV", "note": "Its own record lists a doubt.", "r²SCAN": 10.31, "r²SCAN+rVV10": 10.24, "PBEsol": 9.41, "RPBE": 10.89}], "agreement": {"margin": 0.2, "all methods": {"on_each_member's_sign": {"agree": 2, "disagree": 0}, "on_each_pair's_order": {"agree": 1, "disagree": 0}}, "r²SCAN+rVV10 against r²SCAN": {"on_each_member's_sign": {"agree": 2, "disagree": 0}, "on_each_pair's_order": {"agree": 1, "disagree": 0}, "mean_difference": -0.075, "mean_absolute_difference_as_percent_of_the_mean_size": 1.2, "mean_absolute_difference_in_changes_between_members_as_percent_of_their_mean_size": 0.1}, "PBEsol against r²SCAN": {"on_each_member's_sign": {"agree": 2, "disagree": 0}, "on_each_pair's_order": {"agree": 1, "disagree": 0}, "mean_difference": -0.865, "mean_absolute_difference_as_percent_of_the_mean_size": 14.2, "mean_absolute_difference_in_changes_between_members_as_percent_of_their_mean_size": 0.8}, "RPBE against r²SCAN": {"on_each_member's_sign": {"agree": 2, "disagree": 0}, "on_each_pair's_order": {"agree": 1, "disagree": 0}, "mean_difference": 0.495, "mean_absolute_difference_as_percent_of_the_mean_size": 8.1, "mean_absolute_difference_in_changes_between_members_as_percent_of_their_mean_size": 2.0}}}, {"quantity": "the lasting energy of the relaxed slab and of all that left it, in eV", "methods_and_checks": ["Single points in VASP on structures from one r²SCAN trajectory for each member, counted from the slab at rest and the projectile far away. All the methods share those structures, and what an impact leaves is partly chance, so their agreement doesn't make a jump between members a trend. No such energy has been checked against a measurement. The periodic cells are small, which can change what leaves and the damage. Such cells were tested against much larger ones with Ar, on a learned potential. Where either cell lost an atom off its top, both lost as many in about 70%. The counts of broken bonds differed by 28% of their mean. Bonds are judged by distance."], "members": [{"member": "5 eV", "note": "One k-point couples the damage to its periodic images, so each method's value includes +0.00 eV, by which a shifted 2×2 mesh changes r²SCAN's on the same structures. Its own record lists a doubt.", "r²SCAN": -1.25, "r²SCAN+rVV10": -1.33, "PBEsol": -2.13, "RPBE": -1.33}, {"member": "25 eV", "note": "One k-point couples the damage to its periodic images, so each method's value includes +0.00 eV, by which a shifted 2×2 mesh changes r²SCAN's on the same structures. Its own record lists a doubt.", "r²SCAN": -0.25, "r²SCAN+rVV10": -0.32, "PBEsol": -0.49, "RPBE": -0.13}], "agreement": {"margin": 0.3, "all methods": {"on_each_member's_sign": {"agree": 1, "disagree": 0, "too_close_to_tell": 1}, "on_each_pair's_order": {"agree": 1, "disagree": 0}}, "r²SCAN+rVV10 against r²SCAN": {"on_each_member's_sign": {"agree": 1, "disagree": 0, "too_close_to_tell": 1}, "on_each_pair's_order": {"agree": 1, "disagree": 0}, "mean_difference": -0.075, "mean_absolute_difference_as_percent_of_the_mean_size": 10.0, "mean_absolute_difference_in_changes_between_members_as_percent_of_their_mean_size": 1.0}, "PBEsol against r²SCAN": {"on_each_member's_sign": {"agree": 1, "disagree": 0, "too_close_to_tell": 1}, "on_each_pair's_order": {"agree": 1, "disagree": 0}, "mean_difference": -0.56, "mean_absolute_difference_as_percent_of_the_mean_size": 74.7, "mean_absolute_difference_in_changes_between_members_as_percent_of_their_mean_size": 64.0}, "RPBE against r²SCAN": {"on_each_member's_sign": {"agree": 1, "disagree": 0, "too_close_to_tell": 1}, "on_each_pair's_order": {"agree": 1, "disagree": 0}, "mean_difference": 0.02, "mean_absolute_difference_as_percent_of_the_mean_size": 13.3, "mean_absolute_difference_in_changes_between_members_as_percent_of_their_mean_size": 20.0}}}]}